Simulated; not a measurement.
{"property": "migration barrier, by several methods", "host": "GaAs", "host_structure": "zinc-blende", "defect": "interstitial Pd", "charge": 0, "unpaired_electrons": 0, "definition": "The highest point of the lowest path that was found on which the guest can travel without end in at least one direction, counted from the defect's lowest form (a form is a relaxed local minimum), at a fixed charge and spin. As for diffusion in equilibrium, the path needn't pass through that form, though a guest that starts there has to get out of it first. The guest may take a host atom's site while that atom stays beside it (within 3.3 Å for the lowest form, unless the path has a lower one, and about 4.7 Å on the way, or 0.3 Å more in the larger cell). It leaves out the energy to form the defect, and any trapping at others. That path is r²SCAN's, for travel in all three dimensions. A rough first look in r²SCAN tried the charges +2, +1 and 0, and set aside +2, for which it had no lowest form that held its carriers. This one was taken as the lowest of the rest over part of the gap. It needn't be the stable one at a given Fermi level.", "in_every_method": "The structures are r²SCAN's, in fixed supercells on the host's r²SCAN lattice, and the other methods' values are at those. A method shares the doubts of those that it builds on. There is no zero-point, thermal or spin–orbit term, and the two functionals have no added dispersion term. The values are for supercells with no spin polarisation, and a state with opposite moments on two parts of the defect can be lower.", "check_against_measurements": "The measured barriers were of guests and vacancies, mostly in silicon, all under 2.1 eV, and none of a halogen. RPA+ and CCSD(T) came no nearer than r²SCAN. The search can miss a lower form or path, which no later method would mend, and a measured barrier can include trapping or be along a harder direction.", "methods": [{"method": "r²SCAN", "program": "dft", "how": "Plane-wave PAW DFT, on the host's r²SCAN lattice, with the supercell fixed and all atoms free. Forms were relaxed from many starts and joined by climbing-image elastic bands, in r²SCAN at 420 eV, in 64 sites with 2×2×2 k-points. The search then went on from its low forms and hops in 216 sites with one mean-value k-point. In all it took 62 relaxations and 27 bands in r²SCAN. r²SCAN's barrier is from single points on the deciding structures, at 520 eV with 2×2×2 k-points. Those runs were made earlier, and aren't among the times below.", "known_error": "It missed 20 measured barriers in covalent semiconductors by 0.11 eV on average (at worst 0.75 too low).", "barrier_eV": 0.11}, {"method": "HSE06", "program": "dft", "how": "r²SCAN's value, plus the change from r²SCAN to HSE06 in self-consistent single points, in 64 sites at 520 eV with 2×2×2 k-points.", "known_error": "It missed 20 measured barriers in covalent semiconductors by 0.14 eV on average (at worst 0.76 too low).", "barrier_eV": 0.06}, {"method": "RPA+ on r²SCAN's orbitals", "program": "dft", "how": "r²SCAN's value, plus the change from r²SCAN to exact exchange with random-phase correlation and a local short-range correction, evaluated once on r²SCAN's orbitals. That is for the whole cell of 64 sites at 500 eV, without the cores' correlation, at the one k-point (½, ½, 0).", "known_error": "It missed 19 measured barriers in covalent semiconductors by 0.11 eV on average (at worst 0.78 too low). Another k-point moved its change by up to 0.24 eV in a test with a small gap, and by 0.03 or less in four others.", "barrier_eV": 0.08, "each_run_with_its_scf": ["32.6 minutes on 32 vCPUs, with 26 GiB", "32.2 minutes on 32 vCPUs, with 26 GiB"]}, {"method": "RPA+ on HSE06's orbitals", "program": "dft", "how": "HSE06's value, plus the change from HSE06 to exact exchange with random-phase correlation and a local short-range correction, evaluated once on HSE06's orbitals. That is for the whole cell of 64 sites at 500 eV, without the cores' correlation, at the one k-point (½, ½, 0).", "known_error": "It missed 20 measured barriers in covalent semiconductors by 0.11 eV on average (at worst 0.77 too low). Other k-points moved its change by up to 0.05 eV in five hops in Si and Ge.", "barrier_eV": 0.07, "each_run_with_its_scf": ["41.5 minutes on 32 vCPUs, with 33 GiB", "42.0 minutes on 32 vCPUs, with 33 GiB"]}, {"method": "CCSD(T) embedded in RPA+", "program": "dft", "how": "The value in RPA+ on HSE06's orbitals, plus the change when coupled cluster with singles, doubles and perturbative triples replaces it for a region around the defect, in the same cell and at the same k-point. It keeps about 8 to 11 virtual natural orbitals for each occupied one, with an MP2 correction for more. The rest of the crystal stays in RPA+.", "known_error": "It missed 20 measured barriers in covalent semiconductors by 0.11 eV on average (at worst 0.73 too low). A larger region or more virtual orbitals moved it by up to 0.03 eV in five simple closed-shell hops.", "why_null": "It wasn't run, since a region of whole shells, with all the nearest neighbours of the atoms that change, would have over about 48 occupied orbitals, the limit that was set for these machines' memory.", "barrier_eV": null}], "structures": {"about": "r²SCAN's places in the smaller cell, in Å, of the atoms near the change, at the minimum and then at the saddle, where like atoms are paired by nearness. The saddle needn't lie beside the minimum, so the arrows needn't show a single hop, and an atom's periodic image may be nearer to the guest than the place that is shown.", "unit_cell_ang": [[5.667, 0.0, 0.0], [0.0, 5.667, 0.0], [0.0, 0.0, 5.667]], "supercell_ang": [[0.0, -11.334, 0.0], [-11.334, 0.0, 0.0], [0.0, 0.0, -11.334]], "atoms": ["Pd 0.00 0.00 0.00 → 0.96 -0.68 -0.85", "Ga 0.97 2.03 -0.97 → 0.92 1.92 -0.89", "Ga 0.97 -0.97 2.04 → 0.94 -0.89 1.92", "Ga -2.04 -0.97 -0.97 → -1.93 -0.91 -0.93", "As 2.44 0.53 0.54 → 2.46 0.62 0.65", "As -0.54 0.53 -2.44 → -0.61 0.57 -2.42", "As -0.54 -2.44 0.53 → -0.55 -2.37 0.54", "As 2.30 -2.31 -2.30 → 2.35 -2.37 -2.36", "Ga 3.76 -0.91 -0.91 → 3.73 -0.89 -0.88", "Ga 0.90 -0.91 -3.76 → 0.88 -0.91 -3.75", "Ga 0.91 -3.76 -0.91 → 0.90 -3.77 -0.91", "Ga -1.88 1.87 1.88 → -1.93 1.92 1.93"]}, "run_times": ["r²SCAN single point, in the DFT code, 2 runs (65 atoms): 33 to 37 s each on 16 vCPUs (AMD EPYC).", "HSE06 single point, in the DFT code, 2 runs (65 atoms): 192 to 193 s each on 16 vCPUs (AMD EPYC).", "RPA+ single point on r²SCAN's orbitals, in the DFT code, 2 runs (65 atoms): 1,932 to 1,957 s each on 32 vCPUs (AMD EPYC).", "RPA+ single point on HSE06's orbitals, in the DFT code, 2 runs (65 atoms): 2,494 to 2,524 s each on 32 vCPUs (AMD EPYC)."]}